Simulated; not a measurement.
{"series": "Pt clusters on monolayer WS₂", "what_changes": "the number of atoms", "about": "These values are gathered from the members' own records, and the series may have further members that aren't given here. A pair of members is compared in the methods that have both. The methods disagree on it if two put it in opposite orders, each by more than any stated margin, and it's otherwise too close to tell if one is within that margin. Signs are counted likewise. A percentage is null where the mean size is within the margin. Agreement between methods doesn't show that they're right.", "quantities": [{"quantity": "heaped less flat, for the whole cluster (positive if flat is lower), in eV", "methods_and_checks": ["Slab DFT in our DFT code, on the lowest flat and heaped clusters that a search with learned potentials and DFT found. Each semilocal method relaxed those, and any hybrid's or VASP's values are single points. A positive binding is a gain. One that breaks or much stretches a bond of the slab counts as reacted, and is used only where no other was found, or where most clusters react. A cluster is heaped if an atom sits on top of others, or stands over 1.2 Å above one and clearly further from the slab, so an upright one counts. Any other is called flat, and can be tilted, puckered or even three-dimensional. Either may be a saddle. This method missed our own marks against measurements. In r²SCAN+rVV10, dimers' binding on metals had a median error of 47% (0.09 eV; always guessing the measured median gives 34%), too strong in 6 of 14, with the right sign in 10 of 11 changes over 0.1 eV. Lone atoms' binding, nearly all on metals, had a median error of 26% (0.53 eV; always guessing the measured median gives 15%), too strong in 21 of 26, with the right sign in 48 of 62 changes over 0.1 eV. Whether the flat cluster of six is the lower gave the observed wetting in 50 of 59 pairs, and wrongly said 'wets' in 9 and 'does not wet' in 0, while guessing that metals alone are wetted gets 50. No nitride, silica or passivated face was among these. The search can miss a form's lowest cluster, and the slab, its mesh or a sheet's cell can be too small. A search of twice the effort from another seed, on 25 random pairs whose surface mostly stays intact, ended over 0.1 eV lower for 8 of 129 structures and as much higher for 1 (by at most 1.2 eV, or 11% of that one's binding against free atoms). It found 6 forms that the first hadn't, and missed 3. With a denser mesh (and a metal one layer thicker) or a wider sheet, the binding per atom of 12 clusters of four against free atoms moved by at most 0.09 eV (2%). Heaped less flat moved by at most 0.11 eV (10% of its mean size), but for one case whose new search missed the lowest heap, by 2.0 eV."], "members": [{"member": "2 atoms", "note": "Its own record lists doubts.", "r²SCAN+rVV10": 0.5, "PBEsol": 0.69, "rev-vdW-DF2": 0.52, "HSE06+D3(BJ)": 0.89}, {"member": "3 atoms", "note": "Its own record lists doubts.", "r²SCAN+rVV10": -0.67, "PBEsol": -0.71, "rev-vdW-DF2": -0.76}, {"member": "4 atoms", "note": "Its own record lists doubts.", "r²SCAN+rVV10": -1.58, "PBEsol": -1.48, "rev-vdW-DF2": -1.45, "HSE06+D3(BJ)": -1.5}, {"member": "5 atoms", "note": "Its own record lists doubts.", "r²SCAN+rVV10": -1.39, "PBEsol": -1.3, "rev-vdW-DF2": -1.3}, {"member": "6 atoms", "note": "Its own record lists doubts.", "r²SCAN+rVV10": -1.5, "PBEsol": -1.28, "rev-vdW-DF2": -1.36, "HSE06+D3(BJ)": -1.2}], "agreement": {"margin": 0.05, "all methods": {"on_each_member's_sign": {"agree": 5, "disagree": 0}, "on_each_pair's_order": {"agree": 9, "disagree": 0, "too_close_to_tell": 1}}, "PBEsol against r²SCAN+rVV10": {"on_each_member's_sign": {"agree": 5, "disagree": 0}, "on_each_pair's_order": {"agree": 9, "disagree": 0, "too_close_to_tell": 1}, "mean_difference": 0.112, "mean_absolute_difference_as_percent_of_the_mean_size": 11.3, "mean_absolute_difference_in_changes_between_members_as_percent_of_their_mean_size": 12.4}, "rev-vdW-DF2 against r²SCAN+rVV10": {"on_each_member's_sign": {"agree": 5, "disagree": 0}, "on_each_pair's_order": {"agree": 10, "disagree": 0}, "mean_difference": 0.058, "mean_absolute_difference_as_percent_of_the_mean_size": 8.3, "mean_absolute_difference_in_changes_between_members_as_percent_of_their_mean_size": 11.4}, "HSE06+D3(BJ) against r²SCAN+rVV10": {"on_each_member's_sign": {"agree": 3, "disagree": 0}, "on_each_pair's_order": {"agree": 3, "disagree": 0}, "mean_difference": 0.257, "mean_absolute_difference_as_percent_of_the_mean_size": 21.5, "mean_absolute_difference_in_changes_between_members_as_percent_of_their_mean_size": 14.9}}}, {"quantity": "binding of the last atom, against a lone adatom, in eV", "methods_and_checks": ["Slab DFT in our DFT code, on the lowest flat and heaped clusters that a search with learned potentials and DFT found. Each semilocal method relaxed those, and any hybrid's or VASP's values are single points. A positive binding is a gain. One that breaks or much stretches a bond of the slab counts as reacted, and is used only where no other was found, or where most clusters react. A cluster is heaped if an atom sits on top of others, or stands over 1.2 Å above one and clearly further from the slab, so an upright one counts. Any other is called flat, and can be tilted, puckered or even three-dimensional. Either may be a saddle. This method missed our own marks against measurements. In r²SCAN+rVV10, dimers' binding on metals had a median error of 47% (0.09 eV; always guessing the measured median gives 34%), too strong in 6 of 14, with the right sign in 10 of 11 changes over 0.1 eV. Lone atoms' binding, nearly all on metals, had a median error of 26% (0.53 eV; always guessing the measured median gives 15%), too strong in 21 of 26, with the right sign in 48 of 62 changes over 0.1 eV. Whether the flat cluster of six is the lower gave the observed wetting in 50 of 59 pairs, and wrongly said 'wets' in 9 and 'does not wet' in 0, while guessing that metals alone are wetted gets 50. No nitride, silica or passivated face was among these. The search can miss a form's lowest cluster, and the slab, its mesh or a sheet's cell can be too small. A search of twice the effort from another seed, on 25 random pairs whose surface mostly stays intact, ended over 0.1 eV lower for 8 of 129 structures and as much higher for 1 (by at most 1.2 eV, or 11% of that one's binding against free atoms). It found 6 forms that the first hadn't, and missed 3. With a denser mesh (and a metal one layer thicker) or a wider sheet, the binding per atom of 12 clusters of four against free atoms moved by at most 0.09 eV (2%). Heaped less flat moved by at most 0.11 eV (10% of its mean size), but for one case whose new search missed the lowest heap, by 2.0 eV."], "members": [{"member": "2 atoms", "note": "Its own record lists doubts.", "r²SCAN+rVV10": 0.54, "PBEsol": 0.31, "rev-vdW-DF2": 0.51, "HSE06+D3(BJ)": 0.41}, {"member": "3 atoms", "note": "Its own record lists doubts.", "r²SCAN+rVV10": 1.86, "PBEsol": 1.36, "rev-vdW-DF2": 1.77}, {"member": "4 atoms", "note": "Its own record lists doubts.", "r²SCAN+rVV10": 2.22, "PBEsol": 1.98, "rev-vdW-DF2": 2.01}, {"member": "5 atoms", "note": "Its own record lists doubts.", "r²SCAN+rVV10": 1.35, "PBEsol": 1.24, "rev-vdW-DF2": 1.34}, {"member": "6 atoms", "note": "Its own record lists doubts.", "r²SCAN+rVV10": 1.99, "PBEsol": 1.71, "rev-vdW-DF2": 1.84}], "agreement": {"margin": 0.05, "all methods": {"on_each_member's_sign": {"agree": 5, "disagree": 0}, "on_each_pair's_order": {"agree": 10, "disagree": 0}}, "PBEsol against r²SCAN+rVV10": {"on_each_member's_sign": {"agree": 5, "disagree": 0}, "on_each_pair's_order": {"agree": 10, "disagree": 0}, "mean_difference": -0.272, "mean_absolute_difference_as_percent_of_the_mean_size": 17.1, "mean_absolute_difference_in_changes_between_members_as_percent_of_their_mean_size": 20.7}, "rev-vdW-DF2 against r²SCAN+rVV10": {"on_each_member's_sign": {"agree": 5, "disagree": 0}, "on_each_pair's_order": {"agree": 10, "disagree": 0}, "mean_difference": -0.098, "mean_absolute_difference_as_percent_of_the_mean_size": 6.2, "mean_absolute_difference_in_changes_between_members_as_percent_of_their_mean_size": 13.0}}}, {"quantity": "energy per atom over the bulk metal, in eV", "methods_and_checks": ["Slab DFT in our DFT code, on the lowest flat and heaped clusters that a search with learned potentials and DFT found. Each semilocal method relaxed those, and any hybrid's or VASP's values are single points. A positive binding is a gain. One that breaks or much stretches a bond of the slab counts as reacted, and is used only where no other was found, or where most clusters react. A cluster is heaped if an atom sits on top of others, or stands over 1.2 Å above one and clearly further from the slab, so an upright one counts. Any other is called flat, and can be tilted, puckered or even three-dimensional. Either may be a saddle. This method missed our own marks against measurements. In r²SCAN+rVV10, dimers' binding on metals had a median error of 47% (0.09 eV; always guessing the measured median gives 34%), too strong in 6 of 14, with the right sign in 10 of 11 changes over 0.1 eV. Lone atoms' binding, nearly all on metals, had a median error of 26% (0.53 eV; always guessing the measured median gives 15%), too strong in 21 of 26, with the right sign in 48 of 62 changes over 0.1 eV. Whether the flat cluster of six is the lower gave the observed wetting in 50 of 59 pairs, and wrongly said 'wets' in 9 and 'does not wet' in 0, while guessing that metals alone are wetted gets 50. No nitride, silica or passivated face was among these. The search can miss a form's lowest cluster, and the slab, its mesh or a sheet's cell can be too small. A search of twice the effort from another seed, on 25 random pairs whose surface mostly stays intact, ended over 0.1 eV lower for 8 of 129 structures and as much higher for 1 (by at most 1.2 eV, or 11% of that one's binding against free atoms). It found 6 forms that the first hadn't, and missed 3. With a denser mesh (and a metal one layer thicker) or a wider sheet, the binding per atom of 12 clusters of four against free atoms moved by at most 0.09 eV (2%). Heaped less flat moved by at most 0.11 eV (10% of its mean size), but for one case whose new search missed the lowest heap, by 2.0 eV."], "members": [{"member": "2 atoms", "note": "Its own record lists doubts.", "r²SCAN+rVV10": 3.05, "PBEsol": 2.93, "rev-vdW-DF2": 2.86}, {"member": "3 atoms", "note": "Its own record lists doubts.", "r²SCAN+rVV10": 2.52, "PBEsol": 2.53, "rev-vdW-DF2": 2.35}, {"member": "4 atoms", "note": "Its own record lists doubts.", "r²SCAN+rVV10": 2.17, "PBEsol": 2.17, "rev-vdW-DF2": 2.04}, {"member": "5 atoms", "note": "Its own record lists doubts.", "r²SCAN+rVV10": 2.13, "PBEsol": 2.11, "rev-vdW-DF2": 1.99}, {"member": "6 atoms", "note": "Its own record lists doubts.", "r²SCAN+rVV10": 2.0, "PBEsol": 1.99, "rev-vdW-DF2": 1.87}], "agreement": {"margin": 0.04, "all methods": {"on_each_member's_sign": {"agree": 5, "disagree": 0}, "on_each_pair's_order": {"agree": 9, "disagree": 0, "too_close_to_tell": 1}}, "PBEsol against r²SCAN+rVV10": {"on_each_member's_sign": {"agree": 5, "disagree": 0}, "on_each_pair's_order": {"agree": 9, "disagree": 0, "too_close_to_tell": 1}, "mean_difference": -0.028, "mean_absolute_difference_as_percent_of_the_mean_size": 1.3, "mean_absolute_difference_in_changes_between_members_as_percent_of_their_mean_size": 11.2}, "rev-vdW-DF2 against r²SCAN+rVV10": {"on_each_member's_sign": {"agree": 5, "disagree": 0}, "on_each_pair's_order": {"agree": 9, "disagree": 0, "too_close_to_tell": 1}, "mean_difference": -0.152, "mean_absolute_difference_as_percent_of_the_mean_size": 6.4, "mean_absolute_difference_in_changes_between_members_as_percent_of_their_mean_size": 6.4}}}]}